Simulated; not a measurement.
{"property": "energy of slip along a plane", "host": "PdSi", "host_structure": "MnP-type", "slip": "slip by [0 0 1] on (0 1 0)", "series": ["The slip by [0 0 1] on (0 1 0) in MnP-type crystals", "Slip in MnP-type PdSi"], "definition": "It's the generalised stacking-fault energy: the excess over the perfect crystal, for each unit of area, as the crystal above a plane slips on that below. Its highest value is the unstable fault energy, and isn't a dislocation's Peierls barrier. On the straight path the atoms and the cell relax only along the normal. Its second half mirrors its first. On the free path they also relax sideways, at right angles to the vector. No atom relaxes along the vector, and the plane keeps its smallest cell, so a lower route may exist. This slip was chosen for its wide gap and short vector, and needn't be one that the crystal uses. Where the plane has unlike gaps between its layers of atoms, the curve is for one of them, which the structure shows.", "method": "r²SCAN, with plane waves and PAW, in a leaning periodic cell of 48 atoms with no vacuum, and one slip plane in its 21 Å. The learned potential PET-MAD mapped 187 shifts, up to 2.1 Å to either side of the straight path. Its lowest route gave the free path's starts. The plane waves faded out smoothly about a cutoff of 390 eV, with Gaussian smearing of 0.2 eV, and energies are taken to zero width. It was relaxed on 6×6×2 k-points, and its energy is on 10×9×2. The DFT code's search for lower electronic states ran on each final structure, on the coarser mesh, and included magnetic ones. PBEsol, RPBE and LDA repeated the highest points as single points on r²SCAN's structures, at 360, 360 and 360 eV. The structures were scaled by 0.995 for PBEsol, 1.013 for RPBE and 0.988 for LDA, which brings the pure host to that functional's own volume. There is no spin–orbit coupling, and no vibration or temperature. Neighbours are listed out to 2.97 Å, or to 1.22 times the nearest one's distance if that is more.", "known_errors": "The energy of slip hasn't been checked against measurements. Cells half as long again moved six curves' tops by 0.3% on average. A search on a wider grid, with about four times the points, found no lower unbroken path for any of 20 curves drawn at random.", "geometry_r2SCAN": {"vector_in_the_printed_cells_ang": [0.0, 6.138, 0.0], "its_length_ang": 6.138, "gap_between_the_atomic_planes_ang": 1.723}, "straight_path": {"highest_energy_mJ_per_m2": {"r2SCAN": 1268, "PBEsol": 1360, "RPBE": 1127, "LDA": 1406}, "agreement": "The methods agree on the sign. They span 279, or 22% of their mean size.", "its_share_of_the_vector": 0.25, "steepest_slope_r2SCAN_GPa": 14.39, "curve_r2SCAN": {"share_of_the_vector": [0.062, 0.125, 0.188, 0.25, 0.312, 0.375, 0.438, 0.5], "energy_mJ_per_m2": [312, 841, 1181, 1268, 1238, 1216, 1190, 1174], "restoring_stress_GPa": [13.8, 11.95, 5.41, -0.09, -0.88, -0.6, -0.65, 0.0], "expansion_along_the_normal_ang": [0.06, 0.2, 0.32, 0.38, 0.41, 0.45, 0.48, 0.49], "shortest_distance_across_the_plane_ang": ["Si–Pd 2.37", "Pd–Si 2.38", "Pd–Si 2.42", "Pd–Si 2.46", "Si–Si 2.48", "Si–Si 2.41", "Si–Si 2.38", "Si–Si 2.37"]}, "at_the_highest_point_r2SCAN": {"on_the_coarser_mesh_mJ_per_m2": 1307, "nearest_inequivalent_atoms": [{"element": "Pd", "height_ang": -1.16, "neighbours_ang": "1 Si at 2.397, 1 Si at 2.451, 1 Si at 2.457, 2 Si at 2.529, 1 Pd at 2.869, 2 Pd at 2.888", "bader_charge_e": -0.57}, {"element": "Si", "height_ang": 0.86, "neighbours_ang": "1 Pd at 2.451, 1 Pd at 2.563, 1 Pd at 2.612, 1 Si at 2.643, 1 Pd at 2.719, 1 Si at 2.720, 1 Si at 2.860", "bader_charge_e": 0.34}, {"element": "Si", "height_ang": 1.09, "neighbours_ang": "2 Pd at 2.443, 1 Pd at 2.457, 1 Pd at 2.529, 1 Pd at 2.581, 1 Si at 2.643, 1 Si at 2.720", "bader_charge_e": 0.56}, {"element": "Pd", "height_ang": 1.12, "neighbours_ang": "1 Si at 2.397, 1 Si at 2.451, 1 Si at 2.457, 2 Si at 2.529, 1 Pd at 2.869, 2 Pd at 2.888", "bader_charge_e": -0.58}, {"element": "Pd", "height_ang": 1.28, "neighbours_ang": "1 Si at 2.293, 1 Si at 2.427, 1 Si at 2.445, 1 Si at 2.563, 1 Pd at 2.724, 1 Pd at 2.790, 2 Pd at 2.888", "bader_charge_e": -0.69}, {"element": "Si", "height_ang": 2.75, "neighbours_ang": "1 Pd at 2.293, 1 Pd at 2.438, 1 Pd at 2.490, 2 Pd at 2.529, 1 Pd at 2.609, 1 Si at 2.760, 1 Si at 2.860", "bader_charge_e": 0.8}], "cell_ang": [[5.583, 0.0, 0.0], [0.0, 6.138, 0.0], [0.0, 1.534, 21.056]], "atoms_ang": ["Pd 2.808 4.242 1.006", "Pd 0.016 4.965 1.001", "Si 3.774 0.442 1.006", "Si 0.982 2.627 1.004", "Pd 5.566 1.173 2.714", "Pd 2.775 1.896 2.728", "Si 4.601 3.511 2.731", "Si 1.809 5.696 2.727", "Pd 2.808 4.242 4.440", "Pd 0.016 4.965 4.439", "Si 3.774 0.442 4.452", "Si 0.982 2.627 4.447", "Pd 5.566 1.173 6.148", "Pd 2.775 1.896 6.156", "Si 4.601 3.511 6.179", "Si 1.809 5.696 6.177", "Pd 2.808 4.242 7.880", "Pd 0.016 4.965 7.862", "Si 3.774 6.579 7.907", "Si 0.982 2.627 7.906", "Pd 5.566 1.173 9.371", "Pd 2.775 1.896 9.531", "Si 4.601 3.511 9.788", "Si 1.809 5.696 9.568", "Pd 2.808 5.776 11.811", "Pd 0.016 6.499 11.971", "Si 3.774 1.976 11.775", "Si 0.982 4.161 11.554", "Pd 5.566 2.707 13.481", "Pd 2.775 3.430 13.462", "Si 4.601 5.045 13.437", "Si 1.809 1.093 13.435", "Pd 2.808 5.776 15.186", "Pd 0.016 6.499 15.194", "Si 3.774 1.976 15.165", "Si 0.982 4.161 15.163", "Pd 5.566 2.707 16.903", "Pd 2.775 3.430 16.903", "Si 4.601 5.045 16.895", "Si 1.809 7.230 16.890", "Pd 2.808 5.776 18.615", "Pd 0.016 6.499 18.629", "Si 3.774 1.976 18.616", "Si 0.982 4.161 18.611", "Pd 5.566 2.707 20.342", "Pd 2.775 3.430 20.336", "Si 4.601 5.045 20.339", "Si 1.809 7.230 20.337"]}}, "free_path": "It leapt 2.7 Å sideways between two points, past a ridge that wasn't calculated, so it gives no barrier.", "perfect_crystal_r2SCAN": {"space_group": "Pnma (62)", "unstrained_cell_to_which_the_indices_refer": {"a_ang": 5.583, "b_ang": 3.446, "c_ang": 6.138, "alpha": 90.0, "beta": 90.0, "gamma": 90.0}, "bulk_modulus_at_fixed_shape_and_sites_GPa": 174, "atoms": [{"element": "Pd", "neighbours_ang": "1 Si at 2.437, 2 Si at 2.466, 1 Si at 2.529, 2 Si at 2.592, 2 Pd at 2.884, 2 Pd at 2.911", "bader_charge_e": -0.62}, {"element": "Si", "neighbours_ang": "1 Pd at 2.437, 2 Pd at 2.466, 1 Pd at 2.529, 2 Pd at 2.592, 2 Si at 2.758", "bader_charge_e": 0.62}]}, "run_times": ["r²SCAN relaxation of the perfect crystal, in the DFT code (8 atoms): 95 s on 8 vCPUs (AMD EPYC).", "a search of paths of slip on the learned potential PET-MAD (32 atoms): 52 s on 16 vCPUs (AMD EPYC).", "r²SCAN single points of the perfect crystal, in the DFT code (48 atoms): 137 s on 8 vCPUs (AMD EPYC).", "r²SCAN relaxations and single points along a slip, in the DFT code, 24 runs (48 atoms): 255 to 661 s each on 16 vCPUs (AMD EPYC).", "PBEsol search for the perfect crystal's volume, in the DFT code (8 atoms): 25 s on 8 vCPUs (AMD EPYC).", "PBEsol single points on r²SCAN's structures, in the DFT code (48 atoms): 280 s on 16 vCPUs (AMD EPYC).", "RPBE search for the perfect crystal's volume, in the DFT code (8 atoms): 33 s on 8 vCPUs (AMD EPYC).", "RPBE single points on r²SCAN's structures, in the DFT code (48 atoms): 193 s on 16 vCPUs (AMD EPYC).", "LDA search for the perfect crystal's volume, in the DFT code (8 atoms): 24 s on 8 vCPUs (AMD EPYC).", "LDA single points on r²SCAN's structures, in the DFT code (48 atoms): 177 s on 16 vCPUs (AMD EPYC)."]}